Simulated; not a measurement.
{"formula": "NiPd3", "space_group": "P4/mmm", "property": "a calculation that gave no result", "of": {"calculation": "the vibrations' shifts with pressure"}, "method": {"name": "the vibrations' shifts with pressure, for the crystal as relaxed in r²SCAN", "program": "dft"}, "notes": ["The remaining notes are on the crystal's structure and ground state.", "r²SCAN can give a metal moments that are too large, or that the real one lacks, and can choose the wrong order."], "structure": {"cell": {"a": 2.747, "c": 7.396}, "sites": [["Ni", "1a", 0, 0, 0], ["Pd", "1b", 0, 0, 0.5], ["Pd", "2h", 0.5, 0.5, 0.2277]], "relaxed_in": "r²SCAN", "starting_structure": "a guess, made by putting other elements into another crystal's structure, and relaxing or resizing it with learned potentials"}, "ground_state": {"method": "r²SCAN", "program": "dft", "energy_above_hull_meV_per_atom": 0, "magnetic_order": "ferromagnetic"}, "notes_on_the_results": {"notes": ["The force constants of the relaxed, squeezed and stretched cells couldn't all be had. The electrons, or their response, did not reach self-consistency."]}, "run_times": {"this_calculation": ["r²SCAN relaxation in a fixed cell, 7 runs (4 atoms, 3,888 k-points, spin-polarised): from 12 s to 18 s (both of those: 3 steps) on 16 vCPUs (AMD EPYC), summing to 1.8 min.", "r²SCAN finite-difference Γ-point phonons with their ground state (4 atoms, 3,468 k-points, spin-polarised): 2.8 min on 16 vCPUs (AMD EPYC).", "r²SCAN finite-difference Γ-point phonons with their ground state, with its SCF unconverged, 2 runs (4 atoms, 3,468 k-points, spin-polarised): 13 to 29 min each on 16 vCPUs (Intel Xeon).", "Together these used 12 vCPU-hours."]}}